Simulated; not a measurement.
{"solid": "NiCl2", "about": "A crystal that was tested as a rival to conductors in their atomic layer deposition. It may be unstable, or no solid at these temperatures. It was relaxed from a database's structure, with no shaking. No other forms were searched, so this needn't be the lowest or the usual one.", "method": "Plane-wave PAW DFT, with no Hubbard U or spin–orbit coupling. rev-vdW-DF2 made the structures, and the other functionals are single points on those. Each energy had a search for lower electronic states, and is extrapolated to no smearing. optB88-vdW is close kin to rev-vdW-DF2, so their agreement shows little, and RPBE has no dispersion, which leaves layered and molecular crystals strained or unbound. Every functional's thermal terms come from rev-vdW-DF2's harmonic phonons (by phonopy), at a fixed volume, with no electronic, magnetic or configurational entropy. Melting, sublimation and other changes of phase are ignored.", "lab_check": "This sort of solid hasn't been checked against measurements here.", "formation_in_eV_an_atom": {"from": "solid Ni and Cl₂ as an ideal gas at 1 bar", "static_energy": {"rev-vdW-DF2": -0.775, "r²SCAN+rVV10": -1.152, "optB88-vdW": -0.862, "RPBE": -0.586}, "agreement_on_that": "The methods agree on the sign, and range over 0.57 eV an atom, or 67% of their mean.", "enthalpy_at_298_K": {"rev-vdW-DF2": -0.763, "r²SCAN+rVV10": -1.14, "optB88-vdW": -0.849, "RPBE": -0.574}, "free_energy_at_200_°C": {"rev-vdW-DF2": -0.505, "r²SCAN+rVV10": -0.882, "optB88-vdW": -0.591, "RPBE": -0.316}, "free_energy_at_300_°C": {"rev-vdW-DF2": -0.452, "r²SCAN+rVV10": -0.83, "optB88-vdW": -0.539, "RPBE": -0.264}, "free_energy_at_400_°C": {"rev-vdW-DF2": -0.401, "r²SCAN+rVV10": -0.778, "optB88-vdW": -0.487, "RPBE": -0.212}}, "in_rev-vdW-DF2": {"space_group": "R-3m (166)", "volume_in_Å³_an_atom": 19.8, "shortest_distances_in_Å": {"Cl–Cl": 3.297, "Cl–Ni": 2.39}, "structure": {"cell": {"a_Å": 3.461, "b_Å": 3.461, "c_Å": 11.621, "alpha": 98.565, "beta": 98.565, "gamma": 60.0}, "fractional_positions": "Ni 0.0000 0.0000 0.0000; Cl 0.3715 0.3715 0.1145; Cl 0.1285 0.1285 0.3855; Ni 0.5000 0.5000 0.5000; Cl 0.8715 0.8715 0.6145; Cl 0.6285 0.6285 0.8855"}, "phonons": {"atoms_in_the_supercell": 42, "highest_in_cm⁻¹_with_no_LO–TO_splitting": 262, "zero_point_energy_in_eV_an_atom": 0.035, "entropy_at_298_K_in_J/K_a_mole_of_formula_units": 91.7}}, "Kohn–Sham_gap_in_eV_on_the_k-mesh,_which_can_miss_the_band_edges_or_a_crossing": {"rev-vdW-DF2": 1.12, "r²SCAN+rVV10": 2.46, "optB88-vdW": 1.19, "RPBE": 1.37}, "moments_in_μB": {"rev-vdW-DF2": {"largest_on_an_atom": 1.45, "net_a_formula_unit": 0.0}, "r²SCAN+rVV10": {"largest_on_an_atom": 1.59, "net_a_formula_unit": 0.0}, "optB88-vdW": {"largest_on_an_atom": 1.46, "net_a_formula_unit": 0.0}, "RPBE": {"largest_on_an_atom": 1.48, "net_a_formula_unit": 0.0}}, "doubts": ["Only collinear magnetic orders that fit this cell were searched. Without a U these functionals describe such a salt's open d shells poorly."], "run_times": ["rev-vdW-DF2 relaxation of a crystal (6 atoms): 10 s on 16 vCPUs (AMD EPYC).", "rev-vdW-DF2 single point, with a search for lower electronic states (6 atoms): 28 s on 16 vCPUs (AMD EPYC).", "r²SCAN+rVV10 single point, with a search for lower electronic states (6 atoms): 24 s on 16 vCPUs (AMD EPYC).", "optB88-vdW single point, with a search for lower electronic states (6 atoms): 13 s on 16 vCPUs (AMD EPYC).", "RPBE single point, with a search for lower electronic states (6 atoms): 9 s on 16 vCPUs (AMD EPYC).", "rev-vdW-DF2 forces for phonopy's finite displacements, in the DFT code (42 atoms): 118 s on 16 vCPUs (AMD EPYC)."]}